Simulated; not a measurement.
{"formula": "Ba4RhRe2O12", "space_group": "R3m", "property": "orbital make-up of the electronic states", "method": {"name": "r²SCAN, with Löwdin's projections of the states", "program": "our DFT code", "known_error": "In our tests on 61 crystals, our DFT code and VASP agreed within 0.05 eV on a centre and 1 point on a share nine times in ten, but another choice of orbitals often changes a share by 10 to 60% of itself, and typically moves a centre by 0.1 eV, or by 0.3 for an early metal's d and 0.7 for a metal's p."}, "notes": ["Our DFT code projects the states on free atoms' orbitals, made orthogonal by Löwdin's method, and our own script averages over energy, so counts and shares are approximate.", "A shell's centre is the mean energy of the middle 80% of its filled states, over all its element's atoms, and its marks are the means around their 10% and 90% points. Its count includes its share of the bonds, so a formally empty shell has one too.", "What a shell has below the lowest energy that is counted, as in the 2s bands of N, O and F, is left out, so its count can be short.", "Energies are from the Fermi level, and states are counted down to −12 eV, or −17 for Ba 5p. A shell may have gaps between its marks, so its centre is a mean and needn't be a level. Weight in a distant band can pull a mark far out, and the centre too.", "Densities of states are of both spins, and are converged to about 5%, except beside narrow peaks and in dips. Those at the Fermi level are averaged over about 0.1 eV, so beside a steep edge they take in its tail.", "The rest of the states lies in shells that aren't named, such as most elements' outer s, or in no orbital, as between the atoms. Most metals' empty p shells aren't projected on, so their neighbours' counts and shares take in part of that weight.", "The empty d shell of Ba is projected on for the shares, and not for the counts.", "The d shell of Ba is wide enough to take in part of the neighbours' states, so its weight at the Fermi level can be too high.", "These states are calculated without spin–orbit coupling, which would split Ba 5p and Re 5d.", "The remaining notes are on the crystal's structure and ground state.", "Without a U, r²SCAN can turn an insulating oxide or halide with moments into a metal.", "The magnetic orders were compared without spin–orbit coupling, which is strong on Re, and can change which is lowest.", "r²SCAN can give a metal moments that are too large, or that the real one lacks, and can choose the wrong order."], "caution": "The crystal's structure or ground state is in some doubt; see the notes after the results.", "structure": {"cell": {"a": 5.774, "c": 28.272}, "sites": [["Ba", "3a", 0, 0, 0], ["Ba", "3a", 0, 0, 0.1583], ["Ba", "3a", 0, 0, 0.4095], ["Ba", "3a", 0, 0, 0.5733], ["Rh", "3a", 0, 0, 0.8722], ["Re", "3a", 0, 0, 0.2853], ["Re", "3a", 0, 0, 0.7761], ["O", "9b", 0.1517, 0.8483, 0.3207], ["O", "9b", 0.1602, 0.8398, 0.7453], ["O", "9b", 0.1752, 0.8248, 0.911], ["O", "9b", 0.1828, 0.8172, 0.4916]], "relaxed_in": "r²SCAN", "starting_structure": "a guess, made by putting other elements into another crystal's structure, and relaxing or resizing it with learned potentials"}, "values": {"filled_shells": {"Ba 5p": {"electrons_per_atom": 5.9, "centre_eV": -13.13, "lower_mark_eV": -13.6, "upper_mark_eV": -11.9}, "Rh 4d": {"electrons_per_atom": 7.2, "centre_eV": -3.91, "lower_mark_eV": -7.5, "upper_mark_eV": -1.6}, "Re 5d": {"electrons_per_atom": 3.9, "centre_eV": -7.07, "lower_mark_eV": -7.9, "upper_mark_eV": -3.3}, "O 2p": {"electrons_per_atom": 4.9, "centre_eV": -4.83, "lower_mark_eV": -7.5, "upper_mark_eV": -3.0}}, "states_at_the_fermi_level_per_eV_per_atom": 0.26, "mean_states_per_eV_per_atom_in_ranges_from_the_fermi_level": {"−1.5 to 0 eV": 0.036, "−0.3 to 0 eV": 0.17, "0 to 0.3 eV": 0.44, "0 to 1.5 eV": 0.5}, "shares_at_the_fermi_level_percent": {"Re 5d": 50, "O 2p": 35, "Ba 5d": 7, "Rh 4d": 4, "the rest": 4}, "states_at_the_fermi_level_per_eV_per_atom_of_its_element": {"Ba 5d": 0.081, "Rh 4d": 0.21, "Re 5d": 1.21, "O 2p": 0.14}}, "ground_state": {"method": "r²SCAN", "program": "our DFT code", "energy_above_hull_meV_per_atom": 0, "magnetic_order": "ferromagnetic", "kind_of_order_is_decided_in_this_method": false}, "notes_on_the_results": {"notes": ["Within 1.5 eV of the Fermi level the density of states, per eV and atom and averaged over about 0.1 eV, is highest (1.06) at +0.45 eV. It stays above half of that from +0.18 to +0.62 eV. Unaveraged, it is under 0.002, as in a gap or a very light band, from about −1.46 to −0.21 eV.", "The remaining notes are on the crystal's structure and ground state.", "The magnetic order is undecided, since the lowest states are too close to rank with confidence.", "The Re ions lie on a symmetry axis and, by a rough count from the net moment, may have their d level partly filled. Uniform strains that split it led to no clearly lower state, but no run started from a Jahn–Teller distortion that alternates from ion to ion. So r²SCAN could have missed a gap that needs such a distortion, or an order of the orbitals or charges.", "The ground state's Fermi level lies about 0.2 eV above a gap of about 1.3 eV, with 1 electron between them for every 19 atoms."]}, "run_times": {"this_property": ["Our DFT code, r²SCAN single point with density of states, 2 runs (19 atoms, 7×7×7 k-mesh, 13×13×13 k-mesh for the density of states, spin-polarised): 4.9 to 9.1 min each on 16 vCPUs (Intel Xeon).", "Of these, the runs added for the analysis of the shells (methods run: r²SCAN) used 2.4 vCPU-hours.", "Of these, the runs added for the analysis of the Fermi level (methods run: r²SCAN) used 78 vCPU-minutes.", "A calculation may also rest on runs that weren't added for it."]}}